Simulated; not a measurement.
{"material": "Fm-3m RbCl(100) on P4₂/nmc HfO₂(001)", "family": "junctions of semiconductors and insulators", "design": {"substrate": "HfO2 P4_2/nmc", "film": "RbCl", "fit": 1}, "method": "One abrupt interface between two stoichiometric slabs in vacuum, at 0 K, with the film strained to the substrate. Indices are on the axes of each space group's standard setting. Each crystal was relaxed beforehand in r²SCAN+rVV10 in VASP. The learned potential PET-MAD ranked its faces and endings, and with D3 chose the arrangement, and but for magnetic metals and some other magnets set the film's thinning and inner displacements and each slab's far face, which DFT holds as they are. r²SCAN+rVV10 in our DFT code (PAW, 480 eV, dipole correction) relaxed up to 6 Å on each side of the interface, and the same atoms of each slab alone, for up to three pairs of endings. The values are those of the pair with the highest work of separation less the cost of its two cuts, which is the potential's less what the bare slabs gain in DFT. Band edges are those of the unstrained bulk crystals in HSE06, plus any spin–orbit shift from r²SCAN in VASP, lined up by the atoms' potentials in each slab's middle, and followed to the interface along any field there.", "check_against_measurements": {"summary": "The valence offsets were compared with published measurements on 103 pairs, whatever face was measured, and the conduction offsets on 40, many of them derived from measured gaps. They were 0.91 and 0.93 eV off (root mean square). Half of the valence offsets were within 0.38 eV, but 19 missed by over 1 eV, and the worst by 3.9 eV. Sorted afterwards, those with a face that is said to be made neutral by a partly filled plane, or with a warning of a field, did no better than predicting no change, and those with a gap of over 6 eV were about 1.2 eV off. The work and the dipole are unchecked. About a fifth of the library was added after this comparison: most of its magnets, ordered alloys and semimetals, every crystal of over 24 atoms, and those with Pr, Nd or a noble gas.", "properties": {"valence offset": {"bar": "missed, with a mean error in a change of 0.92 eV, against a bar of 0.35 and 1.76 for predicting no change", "least_change_taken_as_resolved": "0.95 eV"}, "conduction offset": {"bar": "missed, with a mean error in a change of 0.70 eV, against a bar of 0.35 and 1.42 for predicting no change", "least_change_taken_as_resolved": "0.95 eV"}}}, "known_limit": "Our DFT code often warns that a k-mesh, which is shifted off Γ, lacks the crystal's symmetry. For 107 bulk crystals with that warning, the HSE06 gaps were within 0.1 eV of VASP's. Its effect on the slabs is untested.", "warnings": ["Nothing tests how far the two crystals would react in time, or whether this interface could be grown. Other faces, endings or oxygen contents can give very different values."], "substrate": {"formula": "HfO2", "space_group": "P4_2/nmc", "lattice_lengths_A": [3.564, 3.564, 5.152], "face": "(001)", "cells_in_the_ending": 1, "outer_planes_before_relaxing": "O, Hf at 1.0 Å, O at 2.1 Å, O at 2.6 Å", "on_the_relaxed_bare_face": "each element's outermost atom lies at a depth of 0.0 Å for O and 0.9 Å for Hf", "hse06_gap_eV": 6.3, "r2scan_rvv10_gap_without_spin_orbit_coupling_eV": 5.16, "spin_orbit_coupling_included": true, "bare_ionisation_energy_eV": 9.05, "bare_electron_affinity_eV": 2.75}, "film": {"formula": "RbCl", "space_group": "Fm-3m", "lattice_lengths_A": [6.553, 6.553, 6.553], "face": "(100)", "cells_in_the_ending": 1, "outer_planes_before_relaxing": "RbCl, RbCl at 3.3 Å", "on_the_relaxed_bare_face": "each element's outermost atom lies at a depth of 0.0 Å for Cl and 0.0 Å for Rb", "note": "The lattice lengths are the unstrained crystal's, and the bare levels the strained film's.", "hse06_gap_eV": 6.29, "r2scan_rvv10_gap_without_spin_orbit_coupling_eV": 5.52, "spin_orbit_coupling_included": true, "bare_ionisation_energy_eV": 6.89, "bare_electron_affinity_eV": 0.6}, "fit": "5 cells of RbCl(100) on 8 of HfO₂(001), with [031] along [110], in 101.6 Å² and 228 atoms; the film is strained by −2.7% and −2.7% in the plane and +0.6% along its normal", "values": {"valence_offset_eV": 0.44, "conduction_offset_eV": 0.43, "work_of_separation_J_per_m2": 0.39, "shortest_distance_across_A": 2.62, "interface_dipole_eV": -1.72, "alignment": "staggered (type II), with the lower conduction edge in HfO₂ and the higher valence edge in RbCl"}, "standard_errors": {}, "definitions": {"valence_offset_eV": "The film's valence edge less the substrate's.", "conduction_offset_eV": "The film's conduction edge less the substrate's.", "work_of_separation_J_per_m2": "The energy to part the interface into two relaxed slabs, with the film still strained.", "shortest_distance_across_A": "The shortest distance between an atom of the substrate and one of the film.", "interface_dipole_eV": "How far joining raises the film's levels against the substrate's, from where a common vacuum level puts them."}, "search": ["the learned potential PET-MAD, with D3's dispersion, relaxed 32 placings, and has a work of separation of 0.39 J/m² for this one", "HfO₂ ends, before relaxing and in one cell of its face, in O, Hf at 1.0 Å, O at 2.1 Å, O at 2.6 Å", "RbCl ends, before relaxing and in one cell of its face, in RbCl, RbCl at 3.3 Å"], "other_endings": [], "bonding": "shortest distance across 2.62 Å (Cl–Hf, the film's atom first); contacts within 1.17 times their covalent radii and 0.7 Å of both atoms' shortest: Cl–Hf 2.0 per nm² at 2.62 Å, Rb–O 5.9 per nm² at 2.86–3.10 Å", "structure": {"cell_A": [[7.128, 7.128, 0.0], [-7.128, 7.128, 0.0], [0.0, 0.0, 50.4]], "symbols": "O Hf O O Hf O O Hf O O Hf O O Hf O O Hf O O Hf O O Hf O O Hf O O Hf O O Hf O O Hf O O Hf O O Hf O O Hf O O Hf O O Hf O O Hf O O Hf O O Hf O O Hf O O Hf O O Hf O O Hf O O Hf O O Hf O O Hf O O Hf O O Hf O O Hf O O Hf O O Hf O O Hf O O Hf O O Hf O O Hf O O Hf O O Hf O O Hf O O Hf O O Hf O O Hf O O Hf O O Hf O O Hf O O Hf O O Hf O O Hf O O Hf O O Hf O O Hf O O Hf O O Hf O O Hf O O Hf O O Hf O Rb Cl Rb Cl Rb Cl Rb Cl Rb Cl Rb Cl Rb Cl Rb Cl Rb Cl Rb Cl Rb Cl Rb Cl Rb Cl Rb Cl Rb Cl Rb Cl Rb Cl Rb Cl Rb Cl Rb Cl Rb Cl Rb Cl Rb Cl Rb Cl Rb Cl Rb Cl Rb Cl Rb Cl Rb Cl Rb Cl", "substrate_atoms": 168, "positions_from_the_learned_potential_A": [[-1.81, 3.57, 6.75], [-1.8, 5.35, 7.7], [-3.59, 5.36, 8.63], [-1.8, 3.57, 9.36], [3.54, 10.69, 10.34], [-3.57, 5.35, 11.33], [-1.78, 3.56, 11.93], [-1.78, 5.35, 12.95], [-3.56, 5.35, 13.98], [-1.78, 3.56, 14.48], [-3.56, 3.56, 15.52], [-3.56, 5.35, 16.56], [-1.78, 3.56, 17.06], [-1.78, 5.35, 18.1], [-3.56, 5.25, 19.12], [-1.69, 3.5, 19.74], [-3.56, 3.57, 20.56], [-3.19, 5.18, 21.68], [-1.53, 3.33, 22.63], [-1.68, 5.28, 23.28], [-3.35, 5.37, 24.36], [-1.81, 7.14, 6.75], [-1.8, 8.92, 7.7], [-3.59, 8.92, 8.63], [-1.8, 7.14, 9.36], [-3.59, 7.13, 10.34], [-3.57, 8.91, 11.33], [-1.78, 7.13, 11.93], [-1.78, 8.91, 12.95], [-3.56, 8.91, 13.98], [-1.78, 7.13, 14.48], [-3.56, 7.13, 15.52], [-3.56, 8.91, 16.56], [-1.78, 7.13, 17.06], [-1.78, 8.91, 18.1], [-3.58, 9.09, 19.08], [-1.86, 7.16, 19.71], [-3.52, 7.0, 20.84], [-3.56, 8.85, 21.66], [-1.69, 7.11, 22.38], [-1.77, 8.93, 23.25], [-3.46, 8.93, 24.3], [-5.37, 7.14, 6.75], [1.76, 1.79, 7.7], [-0.02, 1.79, 8.63], [-5.37, 7.14, 9.36], [7.1, 7.13, 10.34], [-0.0, 1.78, 11.33], [-5.34, 7.13, 11.93], [1.78, 1.78, 12.95], [0.0, 1.78, 13.98], [-5.35, 7.13, 14.48], [0.0, 0.0, 15.52], [0.0, 1.78, 16.56], [-5.35, 7.13, 17.06], [1.78, 1.78, 18.1], [0.01, 1.69, 19.12], [-5.25, 7.07, 19.74], [0.0, 0.01, 20.58], [0.36, 1.63, 21.68], [-5.09, 6.87, 22.62], [-5.22, 8.8, 23.28], [0.24, 1.56, 24.36], [1.76, 3.57, 6.75], [1.76, 5.35, 7.7], [-0.02, 5.36, 8.63], [1.76, 3.57, 9.36], [-0.02, 3.56, 10.34], [-0.0, 5.35, 11.33], [1.78, 3.56, 11.93], [1.78, 5.35, 12.95], [-0.0, 5.35, 13.98], [1.78, 3.56, 14.48], [0.0, 3.56, 15.52], [-0.0, 5.35, 16.56], [1.78, 3.56, 17.06], [1.78, 5.35, 18.1], [-0.02, 5.52, 19.09], [1.7, 3.6, 19.71], [0.05, 3.44, 20.83], [-0.01, 5.29, 21.66], [1.86, 3.54, 22.39], [1.77, 5.35, 23.25], [0.08, 5.3, 24.32], [1.76, 7.14, 6.75], [1.76, 8.92, 7.7], [-0.02, 8.92, 8.63], [1.76, 7.14, 9.36], [-0.02, 7.13, 10.34], [-0.0, 8.91, 11.33], [1.78, 7.13, 11.93], [1.78, 8.91, 12.95], [-0.0, 8.91, 13.98], [1.78, 7.13, 14.48], [0.0, 7.13, 15.52], [-0.0, 8.91, 16.56], [1.78, 7.13, 17.06], [1.78, 8.91, 18.1], [0.02, 8.75, 19.09], [1.86, 7.11, 19.71], [0.0, 7.14, 20.65], [0.0, 8.99, 21.66], [1.69, 7.16, 22.38], [1.68, 9.0, 23.28], [-0.08, 8.98, 24.31], [1.76, 10.7, 6.75], [1.76, 12.48, 7.7], [-0.02, 12.48, 8.63], [1.76, 10.7, 9.36], [-0.02, 10.69, 10.34], [-0.0, 12.48, 11.33], [1.78, 10.69, 11.93], [-5.35, 5.35, 12.95], [0.0, 12.47, 13.98], [1.78, 10.69, 14.48], [-0.0, 10.69, 15.52], [0.0, 12.47, 16.56], [1.78, 10.69, 17.06], [-5.35, 5.35, 18.1], [-0.01, 12.59, 19.12], [1.69, 10.77, 19.74], [-0.05, 10.84, 20.83], [-0.36, 12.65, 21.68], [1.53, 10.95, 22.63], [1.76, 12.44, 23.87], [-0.23, 12.73, 24.35], [-1.81, 10.7, 6.75], [5.32, 5.35, 7.7], [3.54, 5.36, 8.63], [-1.8, 10.7, 9.36], [3.54, 3.56, 10.34], [3.56, 5.35, 11.33], [-1.78, 10.69, 11.93], [5.35, 5.35, 12.95], [3.56, 5.35, 13.98], [-1.78, 10.69, 14.48], [3.56, 3.56, 15.52], [3.56, 5.35, 16.56], [-1.78, 10.69, 17.06], [5.35, 5.35, 18.1], [3.58, 5.18, 19.09], [-1.7, 10.68, 19.71], [3.57, 3.57, 20.65], [3.56, 5.42, 21.66], [-1.85, 10.74, 22.39], [5.22, 5.48, 23.28], [3.46, 5.35, 24.3], [5.32, 7.14, 6.75], [5.32, 8.92, 7.7], [3.54, 8.92, 8.63], [5.33, 7.14, 9.36], [3.54, 7.13, 10.34], [3.56, 8.91, 11.33], [5.35, 7.13, 11.93], [-1.78, 1.78, 12.95], [3.56, 8.91, 13.98], [5.35, 7.13, 14.48], [3.56, 7.13, 15.52], [3.56, 8.91, 16.56], [5.35, 7.13, 17.06], [-1.78, 1.78, 18.1], [3.56, 9.02, 19.12], [5.26, 7.21, 19.75], [3.53, 7.28, 20.83], [3.19, 9.09, 21.67], [5.09, 7.41, 22.63], [-1.76, 1.83, 23.87], [3.35, 8.92, 24.35], [-0.02, 7.12, 43.65], [-1.45, 9.97, 43.65], [-1.44, 9.98, 40.37], [-0.01, 7.12, 40.38], [-0.02, 7.12, 37.07], [-1.44, 9.97, 37.07], [-1.44, 9.97, 33.77], [-0.02, 7.12, 33.77], [-0.02, 7.12, 30.54], [-1.41, 9.99, 30.48], [-1.5, 9.93, 26.89], [-0.01, 7.13, 27.46], [4.26, 5.7, 43.65], [2.83, 8.55, 43.65], [2.84, 8.55, 40.37], [4.27, 5.7, 40.38], [4.26, 5.69, 37.07], [2.83, 8.54, 37.07], [2.83, 8.54, 33.77], [4.26, 5.69, 33.77], [4.23, 5.69, 30.52], [2.85, 8.62, 30.45], [2.77, 8.42, 27.09], [4.39, 5.7, 27.44], [-1.45, 2.84, 43.65], [-2.87, 5.7, 43.65], [-2.86, 5.7, 40.37], [-1.44, 2.85, 40.38], [-1.44, 2.84, 37.07], [-2.87, 5.69, 37.07], [-2.87, 5.69, 33.77], [-1.44, 2.84, 33.77], [-1.42, 2.82, 30.42], [-2.88, 5.63, 30.45], [-2.78, 5.85, 27.09], [-1.63, 2.8, 26.34], [-4.3, 8.55, 43.65], [1.41, 4.27, 43.65], [1.42, 4.27, 40.37], [-4.29, 8.55, 40.38], [-4.3, 8.54, 37.07], [1.41, 4.26, 37.07], [1.41, 4.26, 33.77], [-4.3, 8.54, 33.77], [-4.26, 8.55, 30.52], [1.37, 4.26, 30.48], [1.49, 4.34, 26.9], [-4.39, 8.57, 27.44], [1.41, 11.4, 43.65], [7.11, 7.12, 43.65], [7.12, 7.12, 40.37], [1.41, 11.4, 40.38], [1.41, 11.39, 37.07], [7.11, 7.12, 37.07], [7.11, 7.12, 33.77], [1.41, 11.39, 33.77], [1.38, 11.42, 30.41], [7.11, 7.12, 30.45], [0.0, 0.0, 26.95], [1.63, 11.46, 26.33]], "relaxed_positions_A": [[-1.81, 3.57, 6.75], [-1.8, 5.35, 7.7], [-3.59, 5.36, 8.63], [-1.8, 3.57, 9.36], [3.54, 10.69, 10.34], [-3.57, 5.35, 11.33], [-1.78, 3.56, 11.93], [-1.78, 5.35, 12.95], [-3.56, 5.35, 13.98], [-1.78, 3.56, 14.48], [-3.56, 3.56, 15.52], [-3.56, 5.35, 16.56], [-1.78, 3.56, 17.06], [-1.78, 5.35, 18.1], [-3.55, 5.24, 19.11], [-1.68, 3.49, 19.74], [-3.56, 3.57, 20.54], [-3.17, 5.16, 21.67], [-1.52, 3.31, 22.64], [-1.68, 5.27, 23.29], [-3.35, 5.36, 24.35], [-1.81, 7.14, 6.75], [-1.8, 8.92, 7.7], [-3.59, 8.92, 8.63], [-1.8, 7.14, 9.36], [-3.59, 7.13, 10.34], [-3.57, 8.91, 11.33], [-1.78, 7.13, 11.93], [-1.78, 8.91, 12.95], [-3.56, 8.91, 13.98], [-1.78, 7.13, 14.48], [-3.56, 7.13, 15.52], [-3.56, 8.91, 16.56], [-1.78, 7.13, 17.06], [-1.78, 8.91, 18.1], [-3.58, 9.09, 19.07], [-1.86, 7.16, 19.71], [-3.52, 6.98, 20.85], [-3.55, 8.85, 21.64], [-1.69, 7.1, 22.38], [-1.77, 8.92, 23.23], [-3.46, 8.94, 24.28], [-5.37, 7.14, 6.75], [1.76, 1.79, 7.7], [-0.02, 1.79, 8.63], [-5.37, 7.14, 9.36], [7.1, 7.13, 10.34], [-0.0, 1.78, 11.33], [-5.34, 7.13, 11.93], [1.78, 1.78, 12.95], [0.0, 1.78, 13.98], [-5.35, 7.13, 14.48], [0.0, 0.0, 15.52], [0.0, 1.78, 16.56], [-5.35, 7.13, 17.06], [1.78, 1.78, 18.1], [0.01, 1.67, 19.1], [-5.24, 7.06, 19.74], [-0.0, 0.01, 20.56], [0.37, 1.61, 21.66], [-5.07, 6.86, 22.62], [-5.22, 8.8, 23.27], [0.25, 1.54, 24.34], [1.76, 3.57, 6.75], [1.76, 5.35, 7.7], [-0.02, 5.36, 8.63], [1.76, 3.57, 9.36], [-0.02, 3.56, 10.34], [-0.0, 5.35, 11.33], [1.78, 3.56, 11.93], [1.78, 5.35, 12.95], [0.0, 5.35, 13.98], [1.78, 3.56, 14.48], [0.0, 3.56, 15.52], [0.0, 5.35, 16.56], [1.78, 3.56, 17.06], [1.78, 5.35, 18.1], [-0.02, 5.52, 19.08], [1.7, 3.59, 19.7], [0.06, 3.43, 20.84], [0.01, 5.29, 21.65], [1.85, 3.53, 22.37], [1.77, 5.35, 23.23], [0.09, 5.29, 24.3], [1.76, 7.14, 6.75], [1.76, 8.92, 7.7], [-0.02, 8.92, 8.63], [1.76, 7.14, 9.36], [-0.02, 7.13, 10.34], [-0.0, 8.91, 11.33], [1.78, 7.13, 11.93], [1.78, 8.91, 12.95], [0.0, 8.91, 13.98], [1.78, 7.13, 14.48], [0.0, 7.13, 15.52], [0.0, 8.91, 16.56], [1.78, 7.13, 17.06], [1.78, 8.91, 18.1], [0.02, 8.75, 19.08], [1.86, 7.12, 19.71], [-0.0, 7.13, 20.65], [-0.01, 8.98, 21.65], [1.69, 7.17, 22.38], [1.68, 9.0, 23.29], [-0.09, 8.98, 24.3], [1.76, 10.7, 6.75], [1.76, 12.48, 7.7], [-0.02, 12.48, 8.63], [1.76, 10.7, 9.36], [-0.02, 10.69, 10.34], [-0.0, 12.48, 11.33], [1.78, 10.69, 11.93], [-5.35, 5.35, 12.95], [0.0, 12.47, 13.98], [1.78, 10.69, 14.48], [0.0, 10.69, 15.52], [0.0, 12.47, 16.56], [1.78, 10.69, 17.06], [-5.35, 5.35, 18.1], [-0.01, 12.6, 19.1], [1.68, 10.79, 19.74], [-0.06, 10.84, 20.84], [-0.37, 12.66, 21.66], [1.51, 10.96, 22.64], [1.74, 12.45, 23.88], [-0.25, 12.74, 24.34], [-1.81, 10.7, 6.75], [5.32, 5.35, 7.7], [3.54, 5.36, 8.63], [-1.8, 10.7, 9.36], [3.54, 3.56, 10.34], [3.56, 5.35, 11.33], [-1.78, 10.69, 11.93], [5.35, 5.35, 12.95], [3.56, 5.35, 13.98], [-1.78, 10.69, 14.48], [3.56, 3.56, 15.52], [3.56, 5.35, 16.56], [-1.78, 10.69, 17.06], [5.35, 5.35, 18.1], [3.58, 5.18, 19.08], [-1.7, 10.68, 19.7], [3.56, 3.57, 20.65], [3.55, 5.42, 21.64], [-1.86, 10.74, 22.37], [5.21, 5.47, 23.27], [3.45, 5.34, 24.28], [5.32, 7.14, 6.75], [5.32, 8.92, 7.7], [3.54, 8.92, 8.63], [5.33, 7.14, 9.36], [3.54, 7.13, 10.34], [3.56, 8.91, 11.33], [5.35, 7.13, 11.93], [-1.78, 1.78, 12.95], [3.56, 8.91, 13.98], [5.35, 7.13, 14.48], [3.56, 7.13, 15.52], [3.56, 8.91, 16.56], [5.35, 7.13, 17.06], [-1.78, 1.78, 18.1], [3.55, 9.03, 19.11], [5.24, 7.22, 19.74], [3.52, 7.29, 20.85], [3.16, 9.11, 21.67], [5.07, 7.41, 22.62], [-1.75, 1.82, 23.88], [3.35, 8.91, 24.35], [-0.01, 7.13, 43.63], [-1.44, 9.98, 43.63], [-1.43, 9.98, 40.35], [-0.01, 7.13, 40.36], [-0.01, 7.12, 37.05], [-1.44, 9.97, 37.05], [-1.44, 9.97, 33.75], [-0.01, 7.12, 33.75], [-0.01, 7.13, 30.53], [-1.4, 9.99, 30.41], [-1.5, 9.94, 26.89], [-0.01, 7.13, 27.41], [4.26, 5.7, 43.63], [2.84, 8.56, 43.63], [2.85, 8.56, 40.35], [4.27, 5.71, 40.36], [4.26, 5.7, 37.05], [2.84, 8.55, 37.05], [2.84, 8.55, 33.75], [4.26, 5.7, 33.75], [4.23, 5.69, 30.52], [2.85, 8.61, 30.43], [2.78, 8.44, 27.11], [4.38, 5.73, 27.41], [-1.44, 2.85, 43.63], [-2.87, 5.71, 43.63], [-2.86, 5.71, 40.35], [-1.43, 2.86, 40.36], [-1.44, 2.85, 37.05], [-2.86, 5.7, 37.05], [-2.86, 5.7, 33.75], [-1.44, 2.85, 33.75], [-1.41, 2.82, 30.46], [-2.88, 5.64, 30.43], [-2.79, 5.81, 27.12], [-1.62, 2.82, 26.3], [-4.29, 8.56, 43.63], [1.41, 4.28, 43.63], [1.42, 4.28, 40.35], [-4.28, 8.56, 40.36], [-4.29, 8.55, 37.05], [1.41, 4.27, 37.05], [1.41, 4.27, 33.75], [-4.29, 8.55, 33.75], [-4.26, 8.56, 30.52], [1.38, 4.26, 30.41], [1.49, 4.32, 26.89], [-4.39, 8.53, 27.41], [1.41, 11.41, 43.63], [7.11, 7.13, 43.63], [7.12, 7.13, 40.35], [1.42, 11.41, 40.36], [1.41, 11.4, 37.05], [7.12, 7.12, 37.05], [7.12, 7.12, 33.75], [1.41, 11.4, 33.75], [1.38, 11.43, 30.46], [7.12, 7.13, 30.41], [-0.01, 0.0, 26.99], [1.61, 11.44, 26.29]], "largest_force_eV_per_A": 0.037}, "run_times": ["structure search with the learned potential PET-MAD and D3 (228 atoms): 580 s on 16 vCPUs (AMD EPYC).", "r²SCAN+rVV10 potentials and edges of a bulk crystal in our DFT code, 2 runs (2 to 6 atoms): 4 s each on 16 vCPUs (AMD EPYC).", "HSE06 band edges of a bulk crystal in our DFT code, 2 runs (2 to 6 atoms): 5 to 7 s each on 16 vCPUs (AMD EPYC).", "r²SCAN+rVV10 relaxation of a slab in our DFT code, 3 runs (60 to 228 atoms): 42 to 721 s each on 16 vCPUs (Intel Xeon).", "r²SCAN+rVV10 single point of a slab in our DFT code, 3 runs (60 to 228 atoms): 28 to 188 s each on 16 vCPUs (AMD EPYC, Intel Xeon)."]}